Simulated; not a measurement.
{"material": "Fd-3m LaRu₂(111) on P6₃mc BeO(0001)A", "family": "metals on semiconductors and insulators", "design": {"substrate": "BeO", "film": "LaRu2", "fit": 1}, "method": "One abrupt interface between two stoichiometric slabs in vacuum, at 0 K, with the film strained to the substrate. Indices are on the axes of each space group's standard setting. Each crystal was relaxed beforehand in r²SCAN+rVV10 in VASP. The learned potential PET-MAD ranked its faces and endings, and with D3 chose the arrangement, and but for magnetic metals and some other magnets set the film's thinning and inner displacements and each slab's far face, which DFT holds as they are. r²SCAN+rVV10 in our DFT code (PAW, 480 eV, dipole correction) relaxed up to 6 Å on each side of the interface, and the same atoms of each slab alone, for up to three pairs of endings. The values are those of the pair with the highest work of separation less the cost of its two cuts, which is the potential's less what the bare slabs gain in DFT. Band edges are those of the unstrained bulk crystals in HSE06, plus any spin–orbit shift from r²SCAN in VASP, lined up by the atoms' potentials in each slab's middle, and followed to the interface along any field there.", "check_against_measurements": {"summary": "The barriers were compared with published measurements on 249 pairs, whatever face was measured and with a pair's two barriers related by its measured gap, and were 0.45 eV off for electrons and 0.53 for holes (root mean square), with the largest misses on wide gaps. Their differences between two substrates under one metal beat predicting none, though for electrons only narrowly without the gaps of over 5 eV, but those between two metals on one substrate didn't: they were 0.44 eV off against 0.38, though 70% of those measured at 0.2 eV or more had the right sign. The works were compared with those of 62 pairs, mostly from liquid drops on ceramics or glass and then raised by 28% (the median by which the solid metals' calculated surface energies exceed their liquids' measured surface tensions), and were 0.76 J/m² too high on average, most of all on nitrides, SiC and diamond, and their differences were worse than predicting none (1.04 against 0.54 J/m²). The dipole is unchecked. Where two metals' barriers were calculated to differ by 0.65 eV or more, the measured difference was typically a third of that, so a ranking of metals is the calculation's, and may not hold in real contacts. The 25 electron barriers that were calculated at 0.6 eV or less, with 1.5 eV or more for holes, were 0.5 eV too low on average. About a fifth of the library was added after this comparison: most of its magnets, ordered alloys and semimetals, every crystal of over 24 atoms, and those with Pr, Nd or a noble gas. Eleven electron barriers with those metals, seven of them Cr's, were then 0.77 eV off, or 0.43 without Cr on BN, which was 2.2 eV too low. Three more were stopped unfinished.", "properties": {"electron barrier": {"bar": "missed, with an error in a change of substrate of 0.63 eV, against a bar of 0.40 and 1.31 for predicting no change", "least_change_taken_as_resolved": "0.65 eV"}, "hole barrier": {"bar": "missed, with an error in a change of substrate of 0.80 eV, against a bar of 0.40 and 1.71 for predicting no change", "least_change_taken_as_resolved": "0.8 eV"}}, "failed": {"a barrier's change between two metals on one substrate": "an error of 0.44 eV, against a bar of 0.40 and 0.38 for predicting no change", "work of separation": "an error in a change of 1.04 J/m², against a bar of 0.45 and 0.54 for predicting no change"}}, "known_limit": "Against measurements of liquid metals on crystals with a gap, this method's works of separation did worse than predicting no change. They are those of ideal, clean faces, and can be many times the measured ones, above all on diamond, SiC and nitrides.", "warnings": ["Nothing tests how far the two crystals would react in time, or whether this interface could be grown. Other faces, endings or oxygen contents can give very different values."], "caution": "Some of these results are doubtful; see the notes after them.", "substrate": {"formula": "BeO", "space_group": "P6_3mc", "lattice_lengths_A": [2.689, 2.689, 4.366], "face": "(0001)A", "cells_in_the_ending": 4, "outer_planes_before_relaxing": "Be₃, O₄ at 0.5 Å, Be₄ at 2.2 Å, O₄ at 2.7 Å", "on_the_relaxed_bare_face": "each element's outermost atom lies at a depth of 0.0 Å for Be and 0.2 Å for O", "hse06_gap_eV": 9.59, "r2scan_rvv10_gap_without_spin_orbit_coupling_eV": 8.51, "spin_orbit_coupling_included": false, "bare_ionisation_energy_eV": 7.41, "bare_electron_affinity_eV": -2.19}, "film": {"formula": "LaRu2", "space_group": "Fd-3m", "lattice_lengths_A": [7.657, 7.657, 7.657], "face": "(111)", "cells_in_the_ending": 1, "outer_planes_before_relaxing": "Ru, La at 0.6 Å, Ru₃ at 2.2 Å", "on_the_relaxed_bare_face": "each element's outermost atom lies at a depth of 0.0 Å for Ru and 0.0 Å for La", "note": "The lattice lengths are the unstrained crystal's, and the bare levels the strained film's.", "bare_work_function_eV": 2.8}, "fit": "1 cell of LaRu₂(111) on 4 of BeO(0001)A, with [01-1] along [11-20], in 25.0 Å² and 90 atoms; the film is strained by −0.7% and −0.7% in the plane and +1.6% along its normal", "values": {"electron_barrier_eV": 4.83, "hole_barrier_eV": 4.76, "work_of_separation_J_per_m2": 2.01, "shortest_distance_across_A": 2.22, "interface_dipole_eV": 0.15}, "standard_errors": {"work_of_separation_J_per_m2": 0.03, "electron_barrier_eV": 0.17, "hole_barrier_eV": 0.17, "interface_dipole_eV": 0.44, "shortest_distance_across_A": 0.12}, "definitions": {"electron_barrier_eV": "The substrate's conduction edge less the Fermi level.", "hole_barrier_eV": "The Fermi level less the substrate's valence edge.", "work_of_separation_J_per_m2": "The energy to part the interface into two relaxed slabs, with the film still strained.", "shortest_distance_across_A": "The shortest distance between an atom of the substrate and one of the film.", "interface_dipole_eV": "How far joining raises the film's levels against the substrate's, from where a common vacuum level puts them.", "standard_errors": "Rough allowances for tied endings, a field in a slab, charge in r²SCAN's bands or a semimetal's gap on the k-mesh. They aren't statistical, and leave out the method's own error."}, "search": ["the learned potential PET-MAD, with D3's dispersion, relaxed 64 placings of 4 pairs of endings, and has a work of separation of 2.62 J/m² for this one", "BeO(0001)A is made neutral by a partly filled outer plane, and ends, before relaxing and in 4 cells of its face, in Be₃, O₄ at 0.5 Å, Be₄ at 2.2 Å, O₄ at 2.7 Å", "LaRu₂ ends, before relaxing and in one cell of its face, in Ru, La at 0.6 Å, Ru₃ at 2.2 Å"], "other_endings": ["in the same DFT with LaRu₂ ending in La, Ru₃ at 1.7 Å, which ranks 0.05 J/m² behind: electron barrier 4.92 eV, hole barrier 4.67 eV, dipole −0.67 eV and work of separation 1.95 J/m², with a bare work function of 2.07 eV for LaRu₂ and La–O nearest across (its joined cell's furthest atom, of Ru, moved 0.39 Å; less sure, for a field in a slab and states deep in a bare slab's gap)", "in the same DFT with BeO ending in O, Be₄ at 1.7 Å, O₄ at 2.2 Å, which ranks 1.37 J/m² behind: electron barrier 3.16 eV, hole barrier 6.44 eV, dipole −0.62 eV and work of separation 1.09 J/m², with a bare ionisation energy of 9.86 eV for BeO and Ru–O nearest across (its joined cell's furthest atom, of Ru, moved 0.40 Å; less sure, for a field in a slab, states deep in a bare slab's gap and a rearranged bare slab)", "another pair of endings ties with the first, in this ranking or in the potential's alone, so its values could have come first"], "bonding": "shortest distance across 2.22 Å (Ru–O, the film's atom first); contacts within 1.17 times their covalent radii and 0.7 Å of both atoms' shortest: Ru–O 4.0 per nm² at 2.22 Å, Ru–Be 12.0 per nm² at 2.42 Å, La–O 12.0 per nm² at 2.58 Å", "structure": {"cell_A": [[5.377, 0.0, 0.0], [-2.689, 4.657, 0.0], [0.0, 0.0, 46.08]], "symbols": "Be O O O O Be Be Be Be O O O O Be Be Be Be O O O O Be Be Be Be O O O O Be Be Be Be O O O O Be Be Be Be O O O O Be Be Be Be O O O O Be Be Be Be O O O O Be Be Be Be O O O O Be Be Be La Ru Ru Ru La Ru La Ru Ru Ru La Ru La Ru Ru Ru La Ru", "substrate_atoms": 72, "positions_from_the_learned_potential_A": [[-1.34, 2.33, 6.72], [4.03, 0.87, 7.29], [2.77, 3.06, 7.29], [1.34, 0.78, 7.44], [-0.08, 3.06, 7.29], [1.34, 3.88, 7.68], [2.6, 1.5, 7.94], [-1.34, 3.99, 7.94], [0.09, 1.5, 7.94], [1.34, 3.88, 9.43], [2.69, 1.55, 9.55], [-1.35, 3.88, 9.55], [-0.0, 1.55, 9.55], [4.03, 0.77, 10.05], [2.68, 3.11, 10.05], [1.34, 0.78, 10.08], [0.01, 3.11, 10.05], [4.03, 0.78, 11.7], [2.69, 3.1, 11.7], [1.34, 0.78, 11.7], [-0.0, 3.1, 11.7], [1.34, 3.88, 12.23], [2.69, 1.55, 12.23], [-1.34, 3.88, 12.23], [-0.0, 1.55, 12.23], [1.34, 3.88, 13.88], [2.69, 1.55, 13.88], [-1.34, 3.88, 13.88], [-0.0, 1.55, 13.88], [4.03, 0.78, 14.42], [2.69, 3.1, 14.42], [1.34, 0.78, 14.42], [-0.0, 3.1, 14.42], [4.03, 0.78, 16.07], [2.69, 3.1, 16.07], [1.34, 0.78, 16.07], [-0.0, 3.1, 16.07], [1.34, 3.88, 16.6], [2.69, 1.55, 16.6], [-1.34, 3.88, 16.6], [-0.0, 1.55, 16.6], [1.34, 3.88, 18.25], [2.69, 1.55, 18.25], [-1.34, 3.88, 18.25], [-0.0, 1.55, 18.25], [4.03, 0.78, 18.78], [2.69, 3.1, 18.78], [1.34, 0.78, 18.78], [-0.0, 3.1, 18.78], [4.03, 0.78, 20.43], [2.69, 3.1, 20.43], [1.34, 0.78, 20.43], [-0.0, 3.1, 20.43], [1.34, 3.88, 20.96], [2.69, 1.55, 20.96], [-1.34, 3.88, 20.96], [-0.0, 1.55, 20.96], [1.34, 3.88, 22.63], [2.69, 1.55, 22.64], [-1.34, 3.88, 22.64], [0.0, 1.55, 22.64], [4.03, 0.75, 23.16], [2.67, 3.11, 23.16], [1.34, 0.77, 23.03], [0.02, 3.11, 23.16], [4.03, 0.82, 24.82], [2.73, 3.08, 24.82], [1.34, 0.78, 24.83], [-0.04, 3.08, 24.82], [2.73, 1.58, 25.15], [-1.35, 3.83, 25.15], [-0.04, 1.57, 25.15], [-1.24, 2.23, 39.36], [1.42, 2.29, 37.82], [0.02, 4.61, 37.84], [-2.61, 4.58, 37.83], [-1.26, 2.24, 36.09], [1.42, 3.8, 35.6], [1.42, 0.69, 34.99], [4.08, 0.77, 33.32], [2.71, 3.04, 33.36], [0.03, 3.03, 33.31], [1.37, 0.72, 31.6], [4.05, 2.29, 31.17], [1.36, 3.85, 30.43], [-1.35, 3.77, 28.8], [-0.09, 1.59, 28.82], [2.78, 1.6, 28.81], [1.34, 3.88, 26.75], [1.35, 0.78, 27.01]], "relaxed_positions_A": [[-1.34, 2.33, 6.72], [4.03, 0.87, 7.29], [2.77, 3.06, 7.29], [1.34, 0.78, 7.44], [-0.08, 3.06, 7.29], [1.34, 3.88, 7.68], [2.6, 1.5, 7.94], [-1.34, 3.99, 7.94], [0.09, 1.5, 7.94], [1.34, 3.88, 9.43], [2.69, 1.55, 9.55], [-1.35, 3.88, 9.55], [-0.0, 1.55, 9.55], [4.03, 0.77, 10.05], [2.68, 3.11, 10.05], [1.34, 0.78, 10.08], [0.01, 3.11, 10.05], [4.03, 0.78, 11.7], [2.69, 3.1, 11.7], [1.34, 0.78, 11.7], [0.0, 3.1, 11.7], [1.34, 3.88, 12.23], [2.69, 1.55, 12.23], [-1.34, 3.88, 12.23], [0.0, 1.55, 12.23], [1.34, 3.88, 13.88], [2.69, 1.55, 13.88], [-1.34, 3.88, 13.88], [0.0, 1.55, 13.88], [4.03, 0.78, 14.42], [2.69, 3.1, 14.42], [1.34, 0.78, 14.42], [0.0, 3.1, 14.42], [4.03, 0.78, 16.07], [2.69, 3.1, 16.07], [1.34, 0.78, 16.07], [0.0, 3.1, 16.07], [1.34, 3.88, 16.6], [2.69, 1.55, 16.6], [-1.34, 3.88, 16.6], [0.0, 1.55, 16.6], [1.34, 3.88, 18.25], [2.69, 1.55, 18.25], [-1.34, 3.88, 18.25], [0.0, 1.55, 18.25], [4.03, 0.78, 18.78], [2.69, 3.1, 18.78], [1.34, 0.78, 18.78], [0.0, 3.1, 18.78], [4.03, 0.78, 20.43], [2.69, 3.1, 20.43], [1.34, 0.78, 20.43], [0.0, 3.1, 20.43], [1.34, 3.88, 20.96], [2.69, 1.55, 20.96], [-1.34, 3.88, 20.96], [0.0, 1.55, 20.96], [1.34, 3.88, 22.61], [2.69, 1.55, 22.61], [-1.34, 3.88, 22.61], [0.0, 1.55, 22.61], [4.03, 0.75, 23.18], [2.67, 3.12, 23.18], [1.34, 0.78, 23.08], [0.02, 3.12, 23.18], [4.03, 0.82, 24.8], [2.73, 3.08, 24.8], [1.34, 0.78, 24.76], [-0.04, 3.08, 24.8], [2.73, 1.58, 25.17], [-1.34, 3.83, 25.17], [-0.04, 1.58, 25.17], [-1.23, 2.23, 39.42], [1.44, 2.29, 37.88], [0.04, 4.62, 37.9], [-2.6, 4.58, 37.89], [-1.24, 2.24, 36.15], [1.44, 3.81, 35.66], [1.43, 0.69, 35.05], [4.1, 0.77, 33.38], [2.73, 3.05, 33.42], [0.05, 3.03, 33.37], [1.37, 0.73, 31.67], [4.04, 2.3, 31.2], [1.37, 3.84, 30.49], [-1.33, 3.78, 28.82], [-0.1, 1.6, 28.82], [2.78, 1.58, 28.82], [1.34, 3.88, 26.82], [1.34, 0.78, 26.98]], "largest_force_eV_per_A": 0.036}, "notes_on_the_results": {"warnings": ["The slab of BeO carries a field, by which its levels are put 1.06 eV higher at the interface than in its middle. The values are less sure for that.", "Alone, the slab of BeO has states deep in its gap, as a face that isn't fully reconstructed does. Its bare levels, the dipole and the work may therefore be far from a real surface's, and so may the line-up where the crystals hardly bond."]}, "run_times": ["structure search with the learned potential PET-MAD and D3 (90 atoms): 370 s on 16 vCPUs (AMD EPYC).", "r²SCAN+rVV10 potentials and edges of a bulk crystal in our DFT code (4 atoms): 3 s on 16 vCPUs (AMD EPYC).", "HSE06 band edges of a bulk crystal in our DFT code (4 atoms): 4 s on 16 vCPUs (AMD EPYC).", "r²SCAN+rVV10 relaxation of a slab in our DFT code, 3 runs (18 to 90 atoms): 115 to 967 s each on 16 vCPUs (AMD EPYC, Intel Xeon).", "r²SCAN+rVV10 single point of a slab in our DFT code, 4 runs (18 to 90 atoms): 57 to 1,954 s each on 16 vCPUs (AMD EPYC).", "r²SCAN+rVV10 relaxation of a slab in our DFT code, 3 runs (72 to 90 atoms): 35 to 370 s each on 16 vCPUs (AMD EPYC).", "r²SCAN+rVV10 single point of a slab in our DFT code, 3 runs (72 to 90 atoms): 76 to 130 s each on 16 vCPUs (AMD EPYC).", "r²SCAN+rVV10 relaxation of a slab in our DFT code (90 atoms): 3,155 s on 16 vCPUs (AMD EPYC)."]}